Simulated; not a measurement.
{"material": "amorphous Si₉₁Ta₉ oxide", "family": "silicate, aluminate and oxynitride glasses", "design": {"Al": 0, "Mg": 0, "Sr": 0, "La": 0, "Y": 0, "Sc": 0, "Ta": 9, "Ti": 0, "nitrogen": 0}, "nominal_atomic_percent": {"Si": 29.89, "Ta": 2.96, "O": 67.16}, "method": "One small cell of this glass, which a learned potential quenched from the melt. r²SCAN in the DFT code relaxed the atoms without spin, in a cell whose volume the potential had set, and HSE06 was run on the result. A gap lies between a cell's highest filled and lowest empty levels at Γ, so tail and defect states count. The formation energy is from the elements' crystals and O₂ and N₂ molecules, with no correction. The quench is many orders of magnitude faster than any real melt's, and the glass has no hydrogen or pores, so a deposited film may be denser or lighter. This composition may crystallise or unmix when it is really melted.", "check_against_measurements": "None of these values has been checked against measurements.", "atoms_in_the_cell": {"O": 54, "Si": 22, "Ta": 4}, "shows_crystalline_order": false, "formation_energy_ev_per_atom": -2.872, "r2scan_gap_ev": 3.874, "hse06_gap_ev": 5.092, "relaxation": {"converged": true, "steps": 7, "energy_change_ev": -0.17, "largest_force_left_ev_per_angstrom": 0.048}, "structure_from_the_learned_potential": {"cubic_cell_side_angstrom": 10.725, "positions_angstrom": {"O": [[5.898, 4.391, 3.892], [3.787, 6.853, 7.913], [1.54, 5.855, 8.475], [0.892, 8.702, 1.248], [2.015, 4.993, 2.294], [6.89, 8.577, 10.447], [2.776, 4.323, 10.44], [9.426, 4.329, 2.632], [5.672, 9.973, 8.398], [9.186, 2.653, 7.726], [9.215, 0.73, 5.518], [9.325, 7.526, 10.345], [3.105, 7.775, 0.957], [0.577, 3.768, 6.651], [5.663, 2.144, 2.391], [4.261, 0.999, 4.217], [8.104, 5.61, 4.653], [4.381, 8.046, 5.797], [1.77, 0.173, 2.954], [4.421, 0.755, 6.775], [6.996, 1.227, 7.328], [1.75, 7.881, 4.085], [9.028, 10.189, 0.499], [6.277, 7.543, 7.896], [2.939, 10.709, 0.865], [9.708, 0.254, 2.954], [2.545, 4.626, 5.255], [1.85, 8.196, 9.355], [5.673, 5.888, 6.043], [7.038, 3.831, 6.289], [8.788, 2.087, 1.226], [2.379, 2.023, 5.762], [2.56, 10.103, 5.556], [7.059, 4.114, 1.504], [6.217, 7.898, 4.0], [0.885, 6.273, 0.192], [8.454, 9.184, 4.327], [0.113, 9.552, 5.079], [0.508, 3.754, 9.238], [4.454, 4.32, 1.677], [6.379, 10.427, 3.241], [8.299, 9.273, 8.682], [6.827, 1.785, 4.677], [9.597, 5.303, 8.136], [2.473, 2.534, 1.652], [2.854, 3.681, 7.812], [9.16, 4.564, 0.135], [1.579, 7.921, 6.718], [4.004, 8.997, 3.31], [6.365, 9.854, 5.833], [0.407, 1.087, 0.88], [0.108, 5.608, 4.355], [3.859, 6.415, 3.77], [9.349, 3.36, 5.013]], "Si": [[2.232, 7.286, 8.056], [3.374, 0.764, 5.547], [2.039, 4.372, 9.027], [6.7, 8.807, 8.812], [5.065, 7.077, 6.922], [2.125, 3.489, 6.343], [9.435, 4.747, 4.207], [6.869, 9.347, 4.362], [6.693, 4.95, 5.203], [8.606, 3.692, 1.415], [10.255, 3.803, 7.856], [9.636, 0.696, 1.405], [8.508, 8.964, 10.306], [1.666, 7.716, 0.196], [5.778, 1.155, 3.651], [1.523, 8.89, 5.387], [5.881, 0.128, 7.042], [4.607, 7.772, 4.197], [2.926, 4.041, 1.314], [1.882, 1.056, 1.56], [5.769, 3.768, 2.405], [9.596, 10.332, 4.447]], "Ta": [[1.992, 5.87, 3.939], [8.125, 2.224, 6.083], [2.584, 9.302, 2.133], [10.066, 5.84, 9.912]]}}, "structure_relaxed_by_dft": {"cubic_cell_side_angstrom": 10.725, "positions_angstrom": {"O": [[5.906, 4.375, 3.899], [3.846, 6.916, 7.918], [1.621, 5.853, 8.41], [0.902, 8.738, 1.189], [2.029, 4.974, 2.318], [6.838, 8.581, 10.417], [2.779, 4.375, 10.451], [9.427, 4.262, 2.655], [5.64, 9.963, 8.375], [9.19, 2.679, 7.773], [9.175, 0.729, 5.504], [9.243, 7.515, 10.351], [3.087, 7.726, 0.972], [0.586, 3.79, 6.674], [5.648, 2.14, 2.412], [4.264, 0.975, 4.214], [8.114, 5.594, 4.629], [4.386, 8.057, 5.766], [1.753, 0.154, 2.913], [4.409, 0.788, 6.783], [6.993, 1.222, 7.363], [1.764, 7.874, 4.103], [9.004, 10.156, 0.504], [6.335, 7.563, 7.84], [2.942, 10.695, 0.827], [9.719, 0.215, 2.949], [2.575, 4.69, 5.337], [1.883, 8.184, 9.356], [5.677, 5.912, 5.998], [7.064, 3.841, 6.299], [8.78, 2.045, 1.244], [2.39, 2.061, 5.729], [2.549, 10.125, 5.546], [7.056, 4.095, 1.516], [6.227, 7.911, 3.979], [0.85, 6.287, 0.148], [8.448, 9.165, 4.341], [0.1, 9.535, 5.091], [0.508, 3.811, 9.263], [4.459, 4.317, 1.676], [6.402, 10.446, 3.232], [8.283, 9.295, 8.69], [6.814, 1.793, 4.725], [9.601, 5.335, 8.175], [2.459, 2.519, 1.585], [2.853, 3.63, 7.853], [9.126, 4.527, 0.156], [1.607, 7.945, 6.728], [4.021, 8.993, 3.281], [6.344, 9.895, 5.81], [0.401, 1.043, 0.847], [0.131, 5.554, 4.333], [3.868, 6.418, 3.748], [9.348, 3.352, 5.052]], "Si": [[2.281, 7.301, 8.049], [3.381, 0.783, 5.545], [2.045, 4.395, 9.032], [6.685, 8.827, 8.784], [5.097, 7.11, 6.892], [2.139, 3.501, 6.376], [9.44, 4.713, 4.223], [6.867, 9.363, 4.354], [6.71, 4.944, 5.202], [8.589, 3.639, 1.446], [10.252, 3.83, 7.88], [9.641, 0.654, 1.403], [8.445, 8.973, 10.3], [1.667, 7.711, 0.183], [5.792, 1.158, 3.68], [1.519, 8.899, 5.395], [5.865, 0.146, 7.043], [4.626, 7.773, 4.168], [2.934, 4.038, 1.31], [1.87, 1.031, 1.529], [5.768, 3.75, 2.421], [9.575, 10.323, 4.453]], "Ta": [[2.01, 5.865, 3.97], [8.119, 2.222, 6.144], [2.599, 9.3, 2.096], [9.981, 5.845, 9.961]]}}, "run_times": ["a learned potential's quench at 7 K/ps in LAMMPS, 4 melts to a run, 4 runs (399 to 402 atoms): 3,241 to 3,907 s each on 4 vCPUs (AMD EPYC).", "a learned potential's quench of 6 small cells in LAMMPS (79 atoms): 209 s on 4 vCPUs (AMD EPYC).", "r²SCAN relaxation, 6 runs (79 to 80 atoms): 22 to 82 s each on 16 vCPUs (AMD EPYC, Intel Xeon).", "r²SCAN single point, 6 runs (79 to 80 atoms): 5 to 14 s each on 16 vCPUs (AMD EPYC, Intel Xeon).", "HSE06 single point, 6 runs (79 to 80 atoms): 13 to 33 s each on 16 vCPUs (AMD EPYC, Intel Xeon)."]}